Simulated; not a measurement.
{"property": "binding of a point defect to a dislocation", "host": "Ta", "host_structure": "bcc", "dislocation": "1/2⟨111⟩ screw dislocation", "burgers_vector": "1/2⟨111⟩, 2.84 Å long", "line": "⟨111⟩", "defect": "Zr in place of Ta", "series": ["Substitutes for Ta, and its vacancy, at the 1/2⟨111⟩ screw dislocation in Ta, by defect", "Zr in place of Ta at the dislocations of Ta, by dislocation", "Substitutional Zr at the 1/2⟨111⟩ screw dislocation in bcc elements, by host"], "definition": "The defect's energy in the perfect crystal less that at its best place found at the core, each over the same cell without it, so that a positive value means attraction. The defect is defined by the atoms added and removed, and may take any shape.", "cell": "A periodic cell of 405 atoms, 8.5 Å long along the line, has two straight dislocations of opposite sign. Each lies 20 Å from the nearest other, and the cell was strained to cancel its mean normal stresses across the line, which leaves shear stresses of up to 0.2 GPa. One dislocation takes the defect.", "method": "Plane-wave PAW DFT in our DFT code, at 0 K, with no vibrations or spin–orbit coupling. Every run has a cutoff of 330 eV (the middle of its fade, and below the program's default for many elements), with our DFT code's larger frozen core for Ta, and Gaussian smearing of 0.25 eV. PBEsol relaxed the structures, at its own lattice. The values in r²SCAN and RPBE are single points on those, scaled to each one's own volume. Each supercell's energy follows our DFT code's search for lower electronic states, magnetic ones included. The reference is a perfect supercell of 216 atoms with the same length along the line. Forces are under 0.02 eV/Å, with the atoms over 11 Å across the line from the defect held, on a 1×1×2 k-mesh that is shifted by a quarter step. Half-shifted meshes of 2×2×7 and 3×3×7 in the two cells, run from the same moments with no new search, change PBEsol's binding by -0.01 eV, which is added to each method's value. They also decide between places within 0.08 eV.", "search": "At the core the learned potential PET-MAD made 29 relaxations, from unlike sites and from random leaps. DFT relaxed 4 structures: the lowest of those and some sites picked for their strain or bonding. The perfect crystal was searched likewise, with 1 in DFT.", "known_errors": "This kind of calculation narrowly missed its check against measurements. r²SCAN gave 9 of 13 bindings within a factor of 1.5 (median error 18%), while H in Al, N in Fe, O in Ta and Ag in Al were 36 to 70% too weak. Differences between like cases had 13 of 16 signs right, but a median error of 53%, where 50% was allowed. That covers only the hosts Al, Fe, Ni, Cu, Ag, Ta and W. In a test with embedded-atom potentials, this cell bound a vacancy 1% more strongly in W and 7% more strongly in Fe than a cell over twice as wide. In 5 DFT repeats, a line at least half as long again changed the binding by 0.015 eV (3%) on average. In 11 random cases, a search twice as wide and from another seed changed none by over 0.03 eV (3%). On nine bindings in Al, Cu, Mo and W, eight of them in smaller cells, r²SCAN in VASP differed by 0.012 eV (2%) on average, and by at most 0.035 eV (9%). On 27 in Al, Nb and Ta it differed by 0.029 eV (4%) on average, and most for Fe, whose moments differed too: by 0.12 eV (14%) in Ta, and by 0.23 eV in Nb, where our DFT code found no binding. In 58 tests of r²SCAN, PBEsol and RPBE on small cells, these settings gave forces within 0.5% of those at 600 eV with the default cores.", "binding_energy_eV": {"PBEsol": 0.24, "r²SCAN": 0.23, "RPBE": 0.2}, "agreement": "All find attraction. They span 0.04 eV, or 18% of their mean size.", "by_place": {"about": "PBEsol's binding at each unlike place that it relaxed, on the relaxations' mesh, plus the finer meshes' change of the best place's binding. So the other rows can be 0.1 eV off.", "columns": ["x from the core's middle (Å)", "y", "the clean site's volume (% over the crystal's)", "nearest atoms", "binding (eV)"], "rows": [[-0.2, 1.4, 2.5, "12 Ta at 2.83–3.36 Å", 0.24], [2.5, 1.4, 0.6, "12 Ta at 2.83–3.35 Å", 0.13], [-1.6, -5.6, -0.3, "14 Ta at 2.83–3.42 Å", 0.0], [-9.6, -10.2, 0.1, "14 Ta at 2.88–3.31 Å", 0.0, "between the dislocations"]]}, "structures_in_PBEsol": {"about": "Of the main states. Atoms are given in Å from the guest, with z along the line, and at the core y normal to {110}. The crystal's nearest neighbours are 2.84 Å apart. A Löwdin charge depends on its basis, and suits only a comparison of the two places.", "clean_core": {"atoms_unlike_the_crystal's_by_common_neighbour_analysis_in_2.84_ang_of_line": {"other": 3}}, "at_the_core": {"ang_from_the_core's_middle": 1.4, "clean_site's_Voronoi_volume_percent_over_the_crystal's": 2.5, "nearest_atoms": "12 Ta at 2.83–3.36 Å", "ang_off_its_site": 0.01, "host_atoms_that_moved_over_0.3_bonds": 0, "Lowdin_charge_e": -0.05, "moment_added_to_the_cell_muB": 0.0, "atoms": ["Zr 0.00 0.00 0.00", "Ta -2.79 0.03 -0.45", "Ta 2.80 0.03 0.43", "Ta 1.37 -2.37 0.90", "Ta -1.36 -2.37 -0.94", "Ta -0.03 0.01 2.89", "Ta 0.03 0.01 -2.89", "Ta -1.38 2.35 1.15", "Ta 1.38 2.35 -1.15", "Ta 1.37 2.33 1.71", "Ta -1.36 2.33 -1.72", "Ta -1.35 -2.36 1.92", "Ta 1.35 -2.36 -1.96", "Ta -2.76 0.02 2.39", "Ta 2.76 0.02 -2.41", "Ta 2.74 0.03 3.27"]}, "in_the_perfect_crystal": {"nearest_atoms": "14 Ta at 2.88–3.29 Å", "ang_off_its_site": 0.0, "host_atoms_that_moved_over_0.3_bonds": 0, "Lowdin_charge_e": -0.04, "moment_added_to_the_cell_muB": 0.0, "atoms": ["Zr 0.00 0.00 0.00", "Ta 0.00 0.00 -2.88", "Ta 0.00 0.00 2.88", "Ta -2.73 0.00 -0.96", "Ta 2.73 0.00 0.96", "Ta 1.37 -2.36 -0.96", "Ta -1.36 2.36 0.96", "Ta -1.37 -2.36 0.96", "Ta 1.37 2.36 -0.96", "Ta -1.34 -2.33 -1.90", "Ta 1.35 -2.33 1.90", "Ta -1.34 2.33 -1.90", "Ta -2.69 0.00 1.90", "Ta 2.69 0.00 -1.90", "Ta 1.35 2.33 1.90"]}}, "run_times": ["PBEsol relaxation of the host alone in the dipole's cell, with a search for lower electronic states, in our DFT code (405 atoms): 93 s on one H100.", "a search of a defect's sites and shapes, with the learned potential PET-MAD, 2 runs (216 to 405 atoms): 73 to 97 s each on 16 vCPUs (AMD EPYC).", "PBEsol relaxation of the defect in the dipole's cell, with a search for lower electronic states, in our DFT code, 4 runs (405 atoms): 84 to 88 s each on one H100.", "PBEsol single point of the host alone in the dipole's cell, on a finer mesh, in our DFT code (405 atoms): 29 s on one H200.", "PBEsol single point of the defect in the dipole's cell, on a finer mesh, in our DFT code (405 atoms): 31 s on one H100.", "r²SCAN single point of the defect in the dipole's cell, with a search for lower electronic states, in our DFT code (405 atoms): 128 s on one H100.", "r²SCAN single point of the host alone in the dipole's cell, with a search for lower electronic states, in our DFT code (405 atoms): 117 s on one H200.", "RPBE single point of the defect in the dipole's cell, with a search for lower electronic states, in our DFT code (405 atoms): 71 s on one H100.", "RPBE single point of the host alone in the dipole's cell, with a search for lower electronic states, in our DFT code (405 atoms): 63 s on one H200.", "PBEsol relaxation of the host alone in the perfect supercell, with a search for lower electronic states, in our DFT code (216 atoms): 680 s on 16 vCPUs (AMD EPYC).", "PBEsol relaxation of the defect in the perfect supercell, with a search for lower electronic states, in our DFT code (216 atoms): 28 s on one H100.", "PBEsol single point of the host alone in the perfect supercell, on a finer mesh, in our DFT code (216 atoms): 20 s on one H200.", "PBEsol single point of the defect in the perfect supercell, on a finer mesh, in our DFT code (216 atoms): 20 s on one H100.", "r²SCAN single point of the defect in the perfect supercell, with a search for lower electronic states, in our DFT code (216 atoms): 40 s on one H100.", "r²SCAN single point of the host alone in the perfect supercell, with a search for lower electronic states, in our DFT code (216 atoms): 1,587 s on 16 vCPUs (AMD EPYC).", "RPBE single point of the defect in the perfect supercell, with a search for lower electronic states, in our DFT code (216 atoms): 25 s on one H100.", "RPBE single point of the host alone in the perfect supercell, with a search for lower electronic states, in our DFT code (216 atoms): 688 s on 16 vCPUs (AMD EPYC)."]}